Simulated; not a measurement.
{"formula": "La6Pt2Sn", "space_group": "Immm", "property": "Bader charges", "method": {"name": "r²SCAN, with Bader's analysis of the density", "program": "our DFT code", "known_error": "In our tests on over 100 crystals, our DFT code's and VASP's mean charges of an element differed by 0.01 e in the median, and by about 0.3 e at most, in perchlorates, where our DFT code's match a calculation with all the electrons."}, "notes": ["Sites are numbered by element in the order of the structure's list, and are given only where an element's atoms differ by 0.05 e or more.", "A Bader charge is not an oxidation state: in a salt it's usually smaller, and in an alloy it also counts how the atoms share the space.", "Our own script averages the atoms' charges, and gives any maximum of the density on a bond between two like atoms of a non-metal or metalloid to those atoms.", "Electrons between the atoms, as in an electride, count as an atom's unless the density has a maximum there.", "The values leave out spin–orbit coupling."], "caution": "The crystal's structure or ground state is in some doubt; see the notes after the results.", "structure": {"cell": {"a": 9.626, "b": 10.706, "c": 11.034}, "sites": [["La", "8l", 0, 0.2983, 0.2233], ["La", "8m", 0.1947, 0, 0.1706], ["La", "8n", 0.2939, 0.322, 0], ["Pt", "4g", 0, 0.1485, 0], ["Pt", "4i", 0, 0, 0.3675], ["Sn", "2b", 0, 0.5, 0.5], ["Sn", "2d", 0.5, 0, 0.5]], "relaxed_in": "r²SCAN", "starting_structure": "a guess, made by putting other elements into a known structure and scaling its cell"}, "values": {"mean_charges_e": {"La": 0.97, "Pt": -1.94, "Sn": -1.94}, "charges_of_unlike_sites_e": {"La1": 0.72, "La2": 1.09, "La3": 1.1, "Pt1": -1.9, "Pt2": -1.99, "Sn1": -2.05, "Sn2": -1.84}, "mean_basin_volumes_Å3": {"La": 29.3, "Pt": 31.3, "Sn": 45.8}}, "ground_state": {"method": "r²SCAN", "program": "our DFT code", "energy_above_hull_meV_per_atom": 85, "magnetic_order": "none"}, "notes_on_the_results": {"notes": ["The remaining notes are on the crystal's structure and ground state.", "Started from a learned potential's guess instead, DFT relaxes the crystal into another form, with space group Immm and 31.70 Å³ per atom, which is 3 meV per atom lower."]}, "run_times": {"this_property": ["Our DFT code, r²SCAN single point with Bader charges (18 atoms, 192 k-points): 39 s on 16 vCPUs (Intel Xeon)."]}}